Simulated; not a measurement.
{"subject": "a clean grain boundary", "material": "C (diamond)", "boundary": "Σ83 (119)[1-10] symmetric tilt boundary", "method": "Plane-wave PAW DFT in our DFT code, at 0 K, without vibrations or spin–orbit coupling. The cell is a periodic bicrystal of 208 atoms, with two equivalent boundaries about 10 Å apart. r²SCAN relaxed its atoms (to 0.01 eV/Å, from a shaken start in place of the program's test for saddles) and its third vector, with the other two held at r²SCAN's bulk lattice. The boundary's energy is the bicrystal's excess over the perfect crystal, on the same k-points in the plane. The work of separation is the energy to part one boundary into two faces in the same repeat, so it has no plastic work and no larger reconstruction. The faces are as the cut leaves them, and may keep part of the boundary. r²SCAN relaxed the faces on a coarser mesh, and their energy is on the bicrystal's. The values in HSE06 and PBEsol are single points on r²SCAN's structures, scaled evenly to each method's own bulk volume. The bicrystal's mesh has 8 k-points (5 in HSE06), a Gaussian smearing of 0.01 eV is extrapolated to none, and the smooth cutoff's middle is 450 eV in r²SCAN, 390 eV in HSE06 and 450 eV in PBEsol. The search for lower electronic states was on for these energies.", "search": "Potentials only proposed the structures. 7,167 trials, many with annealing, varied the grains' slide and the boundary's number of atoms, in repeats of up to 2 coincidence cells. Most ran on Tersoff's and Kumagai's potentials for silicon, scaled to this lattice, and the learned potential PET-MAD ranked the best. The first two searches, which were independent, did not end on the same energy. r²SCAN relaxed 3 candidates, and this is the lowest that ended soundly, or the simplest within 0.003 J/m² plus 0.7% of it. The cut is the weakest that the potential found among 150 flat and wavy ones, with the two weakest compared in r²SCAN.", "lab_check": "Our energies of semiconductors' boundaries have no lab check, as we found no usable measurement in Si or Ge.", "our_tests": "These are of samples from all our crystals. Of 62 boundaries searched again, about three times as long and from other seeds, 4 fell by 3 to 5% in energy and no other by over 1%. In 30, grains 1.7 times as thick changed the energy by 1.3% on average (at most 6.5%), and the excess volume by 0.03 Å (10% of its mean). Relaxing 13 again, with no symmetry and the program's own tolerances and test for saddles, left 12 within 0.5%, while one grain of the other transformed. On six, VASP's r²SCAN was within 3% of our DFT code's in the work of separation, and in the energy within 4%, or 0.003 J/m² for a twin of 0.02.", "doubts": ["Its work of separation is an upper bound, as a larger repeat or a further search may find a weaker cut.", "Some of these results are doubtful; see the notes after them."], "geometry": {"relation": "The upper grain is the lower one turned by 180° about the boundary's normal.", "disorientation_deg": 17.9, "lower_grain's_directions": {"x": "[1-10]", "y": "[99-2]"}, "r²SCAN_lattice_constants_A": [3.56, 3.56, 3.56], "in_series": ["symmetric tilt about [1-10], at 17.9° (the tilt angle, which is 0° on (001))"]}, "boundary_energy_J_m2": {"r²SCAN": 3.471, "HSE06": 3.505, "PBEsol": 3.299}, "work_of_separation_J_m2": {"r²SCAN": 7.04, "HSE06": 7.46, "PBEsol": 7.39}, "agreement": "The methods agree on the sign of the boundary's energy, and span 6% of r²SCAN's value. The methods agree on the sign of the work of separation, and span 6% of r²SCAN's value.", "r²SCAN_plain_faces": {"about": "r²SCAN relaxed the perfect crystal's slab, 14 Å thick or more and in its smallest repeat, at the flat cut on this plane that the potential found weakest. Where the grains' planes differ, it's the mean of their two slabs. They weren't rebuilt, and here lie well above the faces that the boundary's own cut leaves. The work to those faces is the work of that cleaving less the boundary's energy.", "work_of_cleaving_the_perfect_crystal_J_m2": 13.04, "work_of_separation_to_those_faces_J_m2": 9.56}, "r²SCAN_form": {"about": "A bond joins atoms within 1.93 Å. An atom is disturbed if its nearest shells, of twelve or more atoms, lie, as a root mean square, over a tenth of the shortest bond from their places in either grain. A hole's radius is the distance from its middle to the nearest nucleus. Counts are for one boundary.", "excess_volume_A3_per_A2": 0.17, "repeat_in_coincidence_cells": 2, "repeat's_area_A2": 57.7, "the_boundary's_plane_is": "no mirror or glide plane", "disturbed_atoms_per_nm2": 105.7, "net_bonds_missing_per_nm2": 0.0, "bonds_cut_in_separation_per_nm2": 24.2, "shortest_distances_A": {"bicrystal": {"C–C": 1.44}, "bulk": {"C–C": 1.54}}, "roomiest_hole's_radius_A": {"bicrystal": 1.98, "bulk": 1.54}}, "r²SCAN_sites": {"about": "The 12 most disturbed of the boundary's unlike sites, and then the bulk's.", "columns": ["element", "height_over_the_boundary_A", "in_each_repeat", "bonds", "shortest_bond_A", "mean_bond_A", "voronoi_volume_A3", "bader_charge_e"], "rows": [["C", -0.41, 1, 4, 1.47, 1.51, 5.6, 0.02], ["C", -0.29, 1, 4, 1.49, 1.54, 5.8, 0.02], ["C", 1.25, 1, 4, 1.48, 1.55, 5.6, 0.02], ["C", -0.21, 1, 4, 1.52, 1.54, 5.6, 0.0], ["C", -0.14, 1, 4, 1.51, 1.57, 5.7, -0.05], ["C", 0.36, 1, 4, 1.54, 1.57, 6.3, -0.01], ["C", 0.36, 1, 4, 1.54, 1.56, 6.3, -0.01], ["C", 1.56, 1, 4, 1.48, 1.57, 5.8, -0.01], ["C", 0.73, 1, 4, 1.49, 1.54, 5.9, -0.01], ["C", -1.09, 1, 4, 1.54, 1.59, 6.5, -0.01], ["C", -1.1, 1, 4, 1.54, 1.59, 6.5, -0.01], ["C", 0.7, 1, 4, 1.5, 1.55, 5.9, -0.02], ["C", "bulk", null, 4, 1.54, 1.54, 5.6, 0.0]]}, "band_edges_eV": {"about": "The bicrystal's levels are of its sampled k-points alone, which can miss their extremes by tenths of an eV, and a level within about 0.05 eV of an edge can't be told from it. The grains' edges are the perfect crystal's, aligned by the potentials at the atoms in their middles, and where the grains differ, the edge nearer to midgap is taken, and their offset alone narrows the cell's gap. A level beyond its edge, or a gap wider than the crystal's, comes from that sampling or the thin grains, and means only that no level was found in the gap there.", "r²SCAN": {"gap": 4.43, "the_perfect_crystal's_gap": 4.36, "highest_filled_level_over_the_valence_edge": -0.32, "lowest_empty_level_over_the_conduction_edge": -0.26}, "HSE06": {"gap": 5.52, "the_perfect_crystal's_gap": 5.36, "highest_filled_level_over_the_valence_edge": -0.33, "lowest_empty_level_over_the_conduction_edge": -0.16}, "PBEsol": {"gap": 4.12, "the_perfect_crystal's_gap": 4.04, "highest_filled_level_over_the_valence_edge": -0.3, "lowest_empty_level_over_the_conduction_edge": -0.22}}, "r²SCAN_other_forms": [{"repeat_in_coincidence_cells": 2, "boundary_energy_J_m2": 3.618, "excess_volume_A3_per_A2": 0.22}, {"repeat_in_coincidence_cells": 2, "boundary_energy_J_m2": 3.694, "excess_volume_A3_per_A2": 0.27}], "r²SCAN_structure": {"about": "The relaxed bicrystal, in Cartesian Å. One boundary lies at z = 10.33, and the other at about 0.", "cell": [[5.035, 0.0, 0.0], [-1.259, 11.467, 0.0], [0.0, 0.0, 20.663]], "atoms": ["C 0.05 6.21 0.36", "C 2.47 6.22 0.36", "C 1.36 0.64 0.40", "C 3.89 0.70 0.47", "C 3.78 3.23 0.47", "C 1.27 3.20 0.48", "C 0.01 7.77 0.70", "C 2.49 7.80 0.73", "C 0.37 10.69 0.99", "C 3.78 5.72 1.07", "C 1.26 5.75 1.18", "C -1.07 10.12 1.25", "C 3.79 1.92 1.32", "C 1.28 1.83 1.34", "C 2.90 11.10 1.56", "C 3.79 7.89 1.57", "C 1.27 7.99 1.60", "C 3.78 4.31 1.63", "C 1.26 4.31 1.66", "C 1.44 10.64 2.02", "C -0.02 1.78 2.22", "C 2.52 1.72 2.23", "C 3.78 6.65 2.30", "C 1.26 6.71 2.35", "C 3.84 9.10 2.44", "C 0.00 4.17 2.58", "C 2.52 4.15 2.58", "C 1.32 9.20 2.58", "C 4.85 0.38 2.84", "C 2.48 0.30 2.98", "C 0.00 6.58 3.16", "C 2.52 6.58 3.16", "C -0.01 2.82 3.29", "C 2.51 2.80 3.30", "C 0.02 9.07 3.41", "C 2.57 9.08 3.42", "C 1.17 0.12 3.72", "C 0.00 5.22 3.76", "C 2.52 5.22 3.76", "C 3.73 0.19 3.84", "C 1.24 2.65 4.17", "C 0.00 7.72 4.18", "C 2.54 7.72 4.18", "C 3.77 2.66 4.19", "C -0.03 10.20 4.45", "C 2.52 10.21 4.48", "C 1.25 5.09 4.63", "C 3.78 5.09 4.64", "C 1.20 1.24 4.82", "C 3.76 1.26 4.87", "C 1.25 7.60 5.05", "C 3.79 7.59 5.07", "C 1.24 3.73 5.28", "C 3.77 3.73 5.29", "C 1.24 10.06 5.35", "C 3.77 10.07 5.37", "C 2.48 1.09 5.68", "C 1.25 6.22 5.74", "C -0.02 1.11 5.74", "C 3.78 6.22 5.75", "C 2.50 3.59 6.11", "C 1.24 8.69 6.12", "C 3.77 8.69 6.13", "C -0.01 3.60 6.18", "C 1.24 11.17 6.40", "C 3.77 11.17 6.42", "C 2.51 6.10 6.60", "C 0.00 6.07 6.67", "C 2.49 2.17 6.70", "C -0.01 2.23 6.82", "C 2.50 8.58 7.01", "C -0.02 8.55 7.03", "C 2.50 4.71 7.19", "C 2.51 11.04 7.28", "C -0.01 11.04 7.29", "C 0.00 4.68 7.34", "C 3.72 2.06 7.59", "C 1.30 2.07 7.62", "C 2.50 7.24 7.74", "C -0.01 7.16 7.81", "C 2.48 9.68 8.06", "C -0.03 9.66 8.07", "C 3.69 4.55 8.13", "C 1.33 4.53 8.17", "C 3.77 0.71 8.27", "C 1.26 0.72 8.29", "C 3.37 3.15 8.61", "C 1.71 3.12 8.66", "C 3.72 7.05 8.70", "C 1.29 7.04 8.71", "C 3.73 9.58 8.97", "C 1.21 9.56 8.97", "C 2.52 0.59 9.12", "C 0.00 0.65 9.15", "C 3.36 5.61 9.23", "C 1.67 5.61 9.24", "C 1.25 8.22 9.85", "C 3.75 8.23 9.85", "C 1.18 10.76 9.89", "C 3.71 10.80 9.90", "C 3.81 2.68 9.92", "C 1.38 2.59 10.04", "C 0.05 1.86 10.12", "C 2.72 1.65 10.19", "C 3.73 5.26 10.69", "C 1.30 5.25 10.69", "C 2.41 10.82 10.73", "C -0.12 10.76 10.80", "C -0.01 8.24 10.80", "C 2.50 8.27 10.81", "C 3.76 3.69 11.03", "C 1.28 3.67 11.06", "C 3.41 0.77 11.32", "C 0.00 5.74 11.40", "C 2.52 5.72 11.51", "C 4.85 1.35 11.58", "C -0.01 9.55 11.65", "C 2.50 9.64 11.68", "C 0.87 0.37 11.89", "C -0.01 3.57 11.90", "C 2.51 3.48 11.93", "C 0.00 7.15 11.96", "C 2.51 7.16 12.00", "C 2.34 0.82 12.35", "C 3.80 9.69 12.55", "C 1.26 9.75 12.56", "C 0.00 4.81 12.63", "C 2.52 4.76 12.68", "C -0.07 2.37 12.77", "C 1.26 7.31 12.91", "C 3.78 7.30 12.91", "C 2.46 2.27 12.91", "C -1.07 11.09 13.17", "C 1.30 11.16 13.31", "C 3.78 4.89 13.49", "C 1.25 4.89 13.49", "C 3.78 8.65 13.62", "C 1.26 8.67 13.63", "C 3.76 2.39 13.74", "C 1.21 2.39 13.75", "C 2.61 11.35 14.05", "C 3.78 6.24 14.09", "C 1.26 6.25 14.09", "C 0.05 11.27 14.17", "C 2.54 8.82 14.50", "C 3.78 3.75 14.51", "C 1.23 3.75 14.52", "C 0.01 8.81 14.52", "C 3.81 1.27 14.78", "C 1.25 1.25 14.81", "C 2.53 6.38 14.97", "C 0.00 6.38 14.97", "C 2.58 10.23 15.15", "C 0.02 10.21 15.20", "C 2.52 3.87 15.38", "C -0.01 3.87 15.40", "C 2.53 7.74 15.61", "C 0.00 7.73 15.62", "C 2.54 1.40 15.68", "C 0.01 1.40 15.70", "C 1.30 10.38 16.01", "C 2.53 5.25 16.07", "C 3.80 10.35 16.07", "C 0.00 5.25 16.08", "C 1.27 7.88 16.45", "C 2.54 2.77 16.45", "C 0.01 2.77 16.46", "C 3.78 7.87 16.51", "C 2.54 0.30 16.73", "C 0.01 0.29 16.75", "C 1.27 5.37 16.94", "C 3.78 5.40 17.00", "C 1.28 9.29 17.04", "C 3.78 9.23 17.15", "C 1.28 2.89 17.34", "C 3.80 2.92 17.37", "C 1.27 6.76 17.52", "C 1.27 0.43 17.62", "C 3.79 0.43 17.63", "C 3.78 6.79 17.67", "C 0.06 9.40 17.93", "C 2.48 9.40 17.95", "C 1.27 4.23 18.07", "C 3.79 4.31 18.14", "C 1.29 1.79 18.40", "C 3.81 1.80 18.40", "C 0.08 6.92 18.46", "C 2.45 6.94 18.50", "C 0.01 10.76 18.60", "C 2.51 10.75 18.62", "C 0.41 8.31 18.94", "C 2.07 8.35 18.99", "C 0.06 4.42 19.04", "C 2.49 4.42 19.04", "C 0.04 1.89 19.30", "C 2.57 1.91 19.30", "C 1.26 10.87 19.45", "C 3.78 10.82 19.48", "C 0.42 5.86 19.56", "C 2.11 5.86 19.57", "C 2.53 3.25 20.18", "C 0.03 3.24 20.18", "C 2.60 0.70 20.22", "C 0.07 0.67 20.23", "C -0.03 8.79 20.26", "C 2.40 8.88 20.38", "C 3.73 9.61 20.45", "C 1.06 9.82 20.52"]}, "notes_on_the_results": {"doubts": ["Few or none of the search's random starts led straight to this form, so a lower one may well exist.", "On the final mesh the cleaved cell has a force of 0.3 eV/Å left.", "In r²SCAN, HSE06 and PBEsol the cleaved cell is spin-polarised."]}, "run_times": ["search for the boundary's low forms, on Tersoff's potential for silicon (in LAMMPS) and the learned potential PET-MAD, 3 runs: 1,131 to 1,496 s each on 16 vCPUs (AMD EPYC, Intel Xeon).", "search for the boundary's low forms, on Kumagai's potential for silicon (in LAMMPS) and the learned potential PET-MAD, 3 runs: 1,101 to 1,501 s each on 16 vCPUs (Intel Xeon).", "r²SCAN relaxation of the bulk, in our DFT code (2 atoms): 4 s on 16 vCPUs (AMD EPYC).", "r²SCAN relaxation of one form of the boundary, with single points of it and of the perfect crystal, in our DFT code, 3 runs (206 to 208 atoms): 79 to 184 s each on 16 vCPUs (Intel Xeon).", "r²SCAN single points of the bicrystal and the perfect crystal, in our DFT code (208 atoms): 99 s on 32 vCPUs (AMD EPYC).", "search for the weakest cut, on the learned potential PET-MAD (208 atoms): 349 s on 16 vCPUs (AMD EPYC).", "r²SCAN relaxation and single point of the cleaved cell, in our DFT code, 2 runs (208 atoms): 1,904 to 2,703 s each on 32 vCPUs (AMD EPYC, Intel Xeon).", "HSE06 relaxation of the bulk, in our DFT code (2 atoms): 16 s on 16 vCPUs (AMD EPYC).", "HSE06 single points of the bicrystal and the perfect crystal, in our DFT code (208 atoms): 47 s on one H100.", "HSE06 single point of the cleaved cell, in our DFT code (208 atoms): 165 s on one H100.", "PBEsol relaxation of the bulk, in our DFT code (2 atoms): 5 s on 16 vCPUs (AMD EPYC).", "PBEsol single points of the bicrystal and the perfect crystal, in our DFT code (208 atoms): 20 s on one H100.", "PBEsol single point of the cleaved cell, in our DFT code (208 atoms): 19 s on one H100.", "r²SCAN single points of the bicrystal and the perfect crystal, in our DFT code, 2 runs (206 to 208 atoms): 11 to 15 s each on one H100.", "search for the perfect crystal's weakest flat cut, on the learned potential PET-MAD (72 atoms): 42 s on 8 vCPUs (AMD EPYC).", "r²SCAN relaxation and single point of the cleaved cell, in our DFT code (72 atoms): 53 s on one H100."]}